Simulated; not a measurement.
{"material": "P6₃/mmc Co(0001) on F-43m AlSb(110)", "family": "metals on semiconductors and insulators", "design": {"substrate": "AlSb", "film": "Co", "fit": 1}, "method": "One abrupt interface between two stoichiometric slabs in vacuum, at 0 K, with the film strained to the substrate. Indices are on the axes of each space group's standard setting. Each crystal was relaxed beforehand in r²SCAN+rVV10 in VASP. The learned potential PET-MAD ranked its faces and endings, and with D3 chose the arrangement, and but for magnetic metals and some other magnets set the film's thinning and inner displacements and each slab's far face, which DFT holds as they are. r²SCAN+rVV10 in our DFT code (PAW, 480 eV, dipole correction) relaxed up to 6 Å on each side of the interface, and the same atoms of each slab alone, for up to three pairs of endings. The values are those of the pair with the highest work of separation less the cost of its two cuts, which is the potential's less what the bare slabs gain in DFT. Band edges are those of the unstrained bulk crystals in HSE06, plus any spin–orbit shift from r²SCAN in VASP, lined up by the atoms' potentials in each slab's middle, and followed to the interface along any field there.", "check_against_measurements": {"summary": "The barriers were compared with published measurements on 249 pairs, whatever face was measured and with a pair's two barriers related by its measured gap, and were 0.45 eV off for electrons and 0.53 for holes (root mean square), with the largest misses on wide gaps. Their differences between two substrates under one metal beat predicting none, though for electrons only narrowly without the gaps of over 5 eV, but those between two metals on one substrate didn't: they were 0.44 eV off against 0.38, though 70% of those measured at 0.2 eV or more had the right sign. The works were compared with those of 62 pairs, mostly from liquid drops on ceramics or glass and then raised by 28% (the median by which the solid metals' calculated surface energies exceed their liquids' measured surface tensions), and were 0.76 J/m² too high on average, most of all on nitrides, SiC and diamond, and their differences were worse than predicting none (1.04 against 0.54 J/m²). The dipole is unchecked. Where two metals' barriers were calculated to differ by 0.65 eV or more, the measured difference was typically a third of that, so a ranking of metals is the calculation's, and may not hold in real contacts. The 25 electron barriers that were calculated at 0.6 eV or less, with 1.5 eV or more for holes, were 0.5 eV too low on average. About a fifth of the library was added after this comparison: most of its magnets, ordered alloys and semimetals, every crystal of over 24 atoms, and those with Pr, Nd or a noble gas. Eleven electron barriers with those metals, seven of them Cr's, were then 0.77 eV off, or 0.43 without Cr on BN, which was 2.2 eV too low. Three more were stopped unfinished.", "properties": {"electron barrier": {"bar": "missed, with an error in a change of substrate of 0.63 eV, against a bar of 0.40 and 1.31 for predicting no change", "least_change_taken_as_resolved": "0.65 eV"}, "hole barrier": {"bar": "missed, with an error in a change of substrate of 0.80 eV, against a bar of 0.40 and 1.71 for predicting no change", "least_change_taken_as_resolved": "0.8 eV"}}, "failed": {"a barrier's change between two metals on one substrate": "an error of 0.44 eV, against a bar of 0.40 and 0.38 for predicting no change", "work of separation": "an error in a change of 1.04 J/m², against a bar of 0.45 and 0.54 for predicting no change"}}, "known_limit": "Against measurements of liquid metals on crystals with a gap, this method's works of separation did worse than predicting no change. They are those of ideal, clean faces, and can be many times the measured ones, above all on diamond, SiC and nitrides. Our DFT code often warns that a k-mesh, which is shifted off Γ, lacks the crystal's symmetry. For 107 bulk crystals with that warning, the HSE06 gaps were within 0.1 eV of VASP's. Its effect on the slabs is untested.", "warnings": ["Nothing tests how far the two crystals would react in time, or whether this interface could be grown. Other faces, endings or oxygen contents can give very different values."], "substrate": {"formula": "AlSb", "space_group": "F-43m", "lattice_lengths_A": [6.165, 6.165, 6.165], "face": "(110)", "cells_in_the_ending": 1, "outer_planes_before_relaxing": "AlSb, AlSb at 2.2 Å", "on_the_relaxed_bare_face": "each element's outermost atom lies at a depth of 0.0 Å for Sb and 0.8 Å for Al", "hse06_gap_eV": 1.55, "r2scan_rvv10_gap_without_spin_orbit_coupling_eV": 1.45, "spin_orbit_coupling_included": true, "bare_ionisation_energy_eV": 5.07, "bare_electron_affinity_eV": 3.51}, "film": {"formula": "Co", "space_group": "P6_3/mmc", "lattice_lengths_A": [2.466, 2.466, 4.003], "face": "(0001)", "cells_in_the_ending": 1, "outer_planes_before_relaxing": "Co, Co at 2.0 Å", "note": "The lattice lengths are the unstrained crystal's, and the bare levels the strained film's.", "bare_work_function_eV": 5.03}, "fit": "10 cells of Co(0001) on 2 of AlSb(110), with [1-100] along [1-10], in 53.8 Å² and 104 atoms; the film is strained by +2.1% and +0.0% in the plane and −1.1% along its normal", "values": {"electron_barrier_eV": 0.93, "hole_barrier_eV": 0.63, "work_of_separation_J_per_m2": 2.04, "shortest_distance_across_A": 2.41, "interface_dipole_eV": 0.59}, "standard_errors": {}, "definitions": {"electron_barrier_eV": "The substrate's conduction edge less the Fermi level.", "hole_barrier_eV": "The Fermi level less the substrate's valence edge.", "work_of_separation_J_per_m2": "The energy to part the interface into two relaxed slabs, with the film still strained.", "shortest_distance_across_A": "The shortest distance between an atom of the substrate and one of the film.", "interface_dipole_eV": "How far joining raises the film's levels against the substrate's, from where a common vacuum level puts them."}, "search": ["the learned potential PET-MAD, with D3's dispersion, relaxed 32 placings, and has a work of separation of 2.69 J/m² for this one", "AlSb ends, before relaxing and in one cell of its face, in AlSb, AlSb at 2.2 Å", "Co ends, before relaxing and in one cell of its face, in Co, Co at 2.0 Å", "the potential has no spin, and was given Ni in place of Co", "in the search, ferromagnetic Co kept its bulk's structure throughout"], "other_endings": [], "bonding": "shortest distance across 2.41 Å (Co–Al, the film's atom first); contacts within 1.17 times their covalent radii and 0.7 Å of both atoms' shortest: Co–Al 11.2 per nm² at 2.41–2.86 Å, Co–Sb 11.2 per nm² at 2.56–2.78 Å", "structure": {"cell_A": [[4.359, 0.0, 0.0], [0.0, 12.33, 0.0], [0.0, 0.0, 48.0]], "symbols": "Al Sb Al Sb Al Sb Al Sb Al Sb Al Sb Al Sb Al Sb Al Sb Al Sb Al Sb Al Sb Al Sb Al Sb Al Sb Al Sb Al Sb Al Sb Al Sb Al Sb Al Sb Al Sb Co Co Co Co Co Co Co Co Co Co Co Co Co Co Co Co Co Co Co Co Co Co Co Co Co Co Co Co Co Co Co Co Co Co Co Co Co Co Co Co Co Co Co Co Co Co Co Co Co Co Co Co Co Co Co Co Co Co Co Co", "substrate_atoms": 44, "positions_from_the_learned_potential_A": [[4.35, 0.49, 7.81], [2.18, 1.73, 7.0], [2.18, 3.06, 9.33], [0.0, 4.61, 9.46], [4.36, 0.02, 11.62], [2.18, 1.57, 11.58], [2.18, 3.08, 13.78], [0.0, 4.62, 13.78], [0.0, 0.0, 15.96], [2.18, 1.54, 15.96], [2.18, 3.08, 18.14], [0.0, 4.62, 18.14], [0.0, 0.0, 20.32], [2.18, 1.54, 20.32], [2.18, 3.08, 22.5], [0.0, 4.62, 22.5], [4.33, 0.02, 24.64], [2.17, 1.52, 24.67], [2.27, 3.1, 26.78], [0.09, 4.63, 26.81], [4.06, 11.67, 29.29], [2.43, 1.79, 29.12], [4.35, 6.65, 7.81], [2.18, 7.9, 7.0], [2.18, 9.22, 9.33], [0.0, 10.77, 9.46], [4.36, 6.19, 11.62], [2.18, 7.74, 11.58], [2.18, 9.25, 13.78], [0.0, 10.79, 13.78], [0.0, 6.17, 15.96], [2.18, 7.71, 15.96], [2.18, 9.25, 18.14], [0.0, 10.79, 18.14], [0.0, 6.17, 20.32], [2.18, 7.71, 20.32], [2.18, 9.25, 22.5], [0.0, 10.79, 22.5], [0.01, 6.18, 24.64], [2.18, 7.69, 24.67], [2.09, 9.27, 26.78], [4.27, 10.79, 26.81], [0.26, 5.5, 29.29], [1.9, 7.96, 29.11], [3.98, 1.8, 41.0], [3.25, 3.03, 39.02], [3.98, 1.8, 37.04], [3.25, 3.03, 35.07], [3.98, 1.8, 33.09], [3.25, 3.03, 31.11], [3.98, 4.27, 41.0], [3.25, 5.5, 39.02], [3.98, 4.27, 37.04], [3.25, 5.5, 35.07], [3.98, 4.27, 33.09], [3.25, 5.5, 31.11], [1.8, 3.03, 41.0], [1.07, 4.27, 39.02], [1.8, 3.03, 37.04], [1.07, 4.27, 35.07], [1.8, 3.03, 33.09], [1.07, 4.27, 31.11], [3.98, 6.73, 41.0], [3.25, 7.97, 39.02], [3.98, 6.73, 37.04], [3.25, 7.97, 35.07], [3.98, 6.73, 33.09], [3.25, 7.97, 31.11], [1.8, 5.5, 41.0], [1.07, 6.73, 39.02], [1.8, 5.5, 37.04], [1.07, 6.73, 35.07], [1.8, 5.5, 33.09], [1.07, 6.73, 31.11], [3.98, 9.2, 41.0], [3.25, 10.43, 39.02], [3.98, 9.2, 37.04], [3.25, 10.43, 35.07], [3.98, 9.2, 33.09], [3.25, 10.43, 31.11], [1.8, 7.97, 41.0], [1.07, 9.2, 39.02], [1.8, 7.97, 37.04], [1.07, 9.2, 35.07], [1.8, 7.97, 33.09], [1.07, 9.2, 31.11], [3.98, 11.67, 41.0], [3.25, 0.57, 39.02], [3.98, 11.67, 37.04], [3.25, 0.57, 35.07], [3.98, 11.67, 33.09], [3.25, 0.57, 31.11], [1.8, 10.43, 41.0], [1.07, 11.67, 39.02], [1.8, 10.43, 37.04], [1.07, 11.67, 35.07], [1.8, 10.43, 33.09], [1.07, 11.67, 31.11], [1.8, 0.57, 41.0], [1.07, 1.8, 39.02], [1.8, 0.57, 37.04], [1.07, 1.8, 35.07], [1.8, 0.57, 33.09], [1.07, 1.8, 31.11]], "relaxed_positions_A": [[4.35, 0.49, 7.81], [2.18, 1.73, 7.0], [2.18, 3.06, 9.33], [0.0, 4.61, 9.46], [4.36, 0.02, 11.62], [2.18, 1.57, 11.58], [2.18, 3.08, 13.78], [0.0, 4.62, 13.78], [0.0, 0.0, 15.96], [2.18, 1.54, 15.96], [2.18, 3.08, 18.14], [0.0, 4.62, 18.14], [0.0, 0.0, 20.32], [2.18, 1.54, 20.32], [2.18, 3.08, 22.5], [0.0, 4.62, 22.5], [4.34, 0.0, 24.67], [2.16, 1.53, 24.65], [2.25, 3.11, 26.78], [0.06, 4.62, 26.84], [4.37, 12.17, 29.12], [2.22, 1.57, 28.95], [4.35, 6.65, 7.81], [2.18, 7.9, 7.0], [2.18, 9.22, 9.33], [0.0, 10.77, 9.46], [4.36, 6.19, 11.62], [2.18, 7.74, 11.58], [2.18, 9.25, 13.78], [0.0, 10.79, 13.78], [0.0, 6.17, 15.96], [2.18, 7.71, 15.96], [2.18, 9.25, 18.14], [0.0, 10.79, 18.14], [0.0, 6.17, 20.32], [2.18, 7.71, 20.32], [2.18, 9.25, 22.5], [0.0, 10.79, 22.5], [0.01, 6.17, 24.67], [2.19, 7.7, 24.66], [2.09, 9.28, 26.79], [4.28, 10.8, 26.84], [-0.03, 5.96, 29.14], [2.11, 7.7, 28.94], [3.99, 1.79, 41.05], [3.26, 3.02, 39.07], [3.99, 1.79, 37.09], [3.23, 3.03, 35.14], [3.95, 1.81, 33.09], [3.14, 3.03, 31.07], [3.99, 4.26, 41.05], [3.26, 5.49, 39.07], [3.99, 4.26, 37.09], [3.25, 5.49, 35.14], [3.97, 4.24, 33.08], [3.19, 5.46, 31.22], [1.81, 3.02, 41.05], [1.08, 4.26, 39.07], [1.81, 3.02, 37.09], [1.05, 4.25, 35.14], [1.78, 3.02, 33.06], [0.97, 4.25, 31.13], [3.99, 6.72, 41.05], [3.26, 7.96, 39.07], [3.99, 6.72, 37.09], [3.25, 7.96, 35.13], [4.01, 6.72, 33.11], [3.35, 7.96, 31.16], [1.81, 5.49, 41.05], [1.08, 6.72, 39.07], [1.81, 5.49, 37.09], [1.08, 6.73, 35.14], [1.78, 5.46, 33.11], [1.09, 6.7, 31.18], [3.99, 9.19, 41.05], [3.26, 10.42, 39.07], [3.99, 9.19, 37.09], [3.25, 10.42, 35.13], [4.05, 9.19, 33.06], [3.33, 10.41, 31.12], [1.81, 7.96, 41.05], [1.08, 9.19, 39.07], [1.81, 7.96, 37.09], [1.07, 9.19, 35.13], [1.85, 7.95, 33.07], [1.17, 9.21, 31.08], [3.99, 11.66, 41.05], [3.26, 0.56, 39.07], [3.99, 11.66, 37.09], [3.25, 0.55, 35.14], [4.0, 11.66, 33.09], [3.21, 0.54, 31.18], [1.81, 10.42, 41.05], [1.08, 11.66, 39.07], [1.81, 10.42, 37.09], [1.07, 11.65, 35.13], [1.86, 10.41, 33.08], [1.11, 11.6, 31.2], [1.81, 0.56, 41.05], [1.08, 1.79, 39.07], [1.81, 0.56, 37.09], [1.06, 1.79, 35.13], [1.8, 0.57, 33.11], [0.99, 1.77, 31.19]], "largest_force_eV_per_A": 0.06}, "run_times": ["structure search with the learned potential PET-MAD and D3 (104 atoms): 145 s on 16 vCPUs (AMD EPYC).", "r²SCAN+rVV10 potentials and edges of a bulk crystal in our DFT code (2 atoms): 8 s on 16 vCPUs (AMD EPYC).", "HSE06 band edges of a bulk crystal in our DFT code (2 atoms): 15 s on 16 vCPUs (AMD EPYC).", "r²SCAN+rVV10 relaxation of a slab in our DFT code, 3 runs (44 to 104 atoms): 26 to 1,527 s each on 16 vCPUs (AMD EPYC).", "r²SCAN+rVV10 single point of a slab in our DFT code (104 atoms): 512 s on 60 vCPUs (AMD EPYC).", "r²SCAN+rVV10 single point of a slab in our DFT code, 2 runs (44 to 60 atoms): 48 to 63 s each on 16 vCPUs (AMD EPYC)."]}